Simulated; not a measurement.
{"formula": "BaZnSe2", "space_group": "Pmc2_1", "property": "band gap", "method": {"name": "HSE06, without phonons or spin–orbit coupling, but for the values that name the coupling", "program": "dft", "known_error": "In our tests on 150 semiconductors to which it gave 1 to 4 eV, HSE06 missed the measured gap by 0.3 eV on average, and was up to about 1 eV too narrow in ionic ones."}, "notes": ["In our tests on 16 gaps under 4 eV, HSE06 with the coupling was 0.2 eV narrower than measured on average, and it can be 1 eV narrower in an ionic crystal."], "structure": {"cell": {"a": 4.268, "b": 14.459, "c": 7.458}, "sites": [["Ba", "2a", 0, 0.0986, 0], ["Ba", "2a", 0, 0.3903, 0.2719], ["Zn", "2b", 0.5, 0.1814, 0.5204], ["Zn", "2b", 0.5, 0.3855, 0.7269], ["Se", "2a", 0, 0.2925, 0.7023], ["Se", "2b", 0.5, 0.0479, 0.6883], ["Se", "2b", 0.5, 0.2268, 0.2229], ["Se", "2b", 0.5, 0.4842, -0.0015]], "relaxed_in": "r²SCAN+rVV10", "starting_structure": "a guess, made by putting other elements into another crystal's structure, and relaxing or resizing it with learned potentials"}, "values": {"band_gap_eV": 1.99, "gap_type": "direct", "valence_top_at": "Γ", "conduction_bottom_at": "Γ", "least_direct_gap_eV": 1.99, "band_gap_with_spin_orbit_eV": 1.89}, "ground_state": {"method": "r²SCAN+rVV10", "program": "dft", "energy_above_hull_meV_per_atom": 94, "band_gap_eV": 1.51, "magnetic_order": "none"}, "notes_on_the_results": {"notes": ["The gap with spin–orbit coupling is HSE06's, less the 0.10 eV that the coupling takes from the gap in r²SCAN on this structure."]}, "run_times": {"this_property": ["HSE06 single point with band energies (16 atoms, 30 k-points, bands at 4 k-points): 30 s on 32 vCPUs (AMD EPYC).", "r²SCAN single point, 2 runs (16 atoms): 13 s (24 k-points) and 31 s (84 k-points) on 4 vCPUs (AMD EPYC).", "r²SCAN single point with band energies (16 atoms, 24 k-points, bands at 44 k-points): 15 s on 16 vCPUs (AMD EPYC).", "r²SCAN single point with band energies (16 atoms, 24 k-points, bands at 4 k-points): 13 s on 4 vCPUs (AMD EPYC).", "r²SCAN+SOC single point with band energies (16 atoms, 24 k-points, with a search for the band edges over many further k-points): 2.3 min on 16 vCPUs (AMD EPYC).", "Together these used 60 vCPU-minutes.", "Of these, the runs added for a study of the band edges with spin–orbit coupling (methods run: r²SCAN, r²SCAN+SOC) used 44 vCPU-minutes.", "A calculation may also rest on runs that weren't added for it."]}}